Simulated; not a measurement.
{"formula": "K8As2Po", "space_group": "Immm", "property": "orbital make-up of the electronic states", "method": {"name": "r²SCAN+rVV10, with Löwdin's projections of the states", "program": "our DFT code", "known_error": "In our tests on 61 crystals, our DFT code and VASP agreed within 0.05 eV on a centre and 1 point on a share nine times in ten, but another choice of orbitals often changes a share by 10 to 60% of itself, and typically moves a centre by 0.1 eV, or by 0.3 for an early metal's d and 0.7 for a metal's p."}, "notes": ["Our DFT code projects the states on free atoms' orbitals, made orthogonal by Löwdin's method, and our own script averages over energy, so counts and shares are approximate.", "A shell's centre is the mean energy of the middle 80% of its filled states, over all its element's atoms, and its marks are the means around their 10% and 90% points. Its count includes its share of the bonds, so a formally empty shell has one too.", "Energies are from the valence-band top, and states are counted down to −17 eV. A shell may have gaps between its marks, so its centre is a mean and needn't be a level. Weight in a distant band can pull a mark far out, and the centre too.", "The shares of the highest filled and the lowest empty state are means over any states that are degenerate with them. Those within 0.3 eV can differ, since a flatter band nearby can outweigh that state.", "These states are calculated without spin–orbit coupling, which would split Po 6p.", "The remaining notes are on the crystal's structure and ground state.", "Nearly all the compounds of Po from which the hull is built are copies of like elements' compounds, so a missing competing phase is likelier than usual."], "caution": "Some of these results are doubtful; see the notes after them.", "values": {"filled_shells": {"K 3p": {"electrons_per_atom": 6.0, "centre_eV": -14.92, "lower_mark_eV": -15.7, "upper_mark_eV": -14.5}, "As 4s": {"electrons_per_atom": 1.8, "centre_eV": -8.41, "lower_mark_eV": -8.5, "upper_mark_eV": -8.4}, "As 4p": {"electrons_per_atom": 4.8, "centre_eV": -0.31, "lower_mark_eV": -0.7, "upper_mark_eV": 0.0}, "Po 6p": {"electrons_per_atom": 5.3, "centre_eV": -2.08, "lower_mark_eV": null, "upper_mark_eV": -1.5}}, "shares_within_0.3_eV_of_the_valence_band_top_percent": {"As 4p": 88, "Po 6p": 1, "the rest": 11}, "shares_within_0.3_eV_of_the_conduction_band_bottom_percent": {"As 4s": 12, "As 4p": 12, "Po 6p": 1, "the rest": 75}, "shares_of_the_highest_filled_state_percent": {"As 4p": 93, "the rest": 7}, "shares_of_the_lowest_empty_state_percent": {"As 4s": 14, "As 4p": 3, "the rest": 83}}, "structure": {"cell": {"a": 5.556, "b": 8.421, "c": 16.903}, "sites": [["K", "4g", 0, 0.3001, 0], ["K", "4i", 0, 0, 0.1699], ["K", "8l", 0, 0.2245, 0.3378], ["As", "4j", 0.5, 0, 0.3181], ["Po", "2b", 0, 0.5, 0.5]], "relaxed_in": "r²SCAN+rVV10", "starting_structure": "a guess, made by putting other elements into another crystal's structure, with its cell estimated from like compounds, by learned potentials and a fit to DFT's volumes"}, "ground_state": {"method": "r²SCAN+rVV10", "program": "our DFT code", "energy_above_hull_meV_per_atom": 1, "magnetic_order": "none"}, "notes_on_the_results": {"notes": ["Part of Po 6p lies far down, among the s bands, which pull its lower mark down to −2.3 eV, so that isn't given as a value.", "The highest energy at which K 3p holds most of the states is −14.40 eV, and the next band begins 1.95 eV above that.", "The rest of the states lies in shells that aren't named, such as most elements' outer s, or in no orbital, as between the atoms. At the conduction-band bottom it is so large that the named shells are a poor description. Most metals' empty p shells aren't projected on, so their neighbours' counts and shares take in part of that weight.", "The remaining notes are on the crystal's structure and ground state.", "Spin–orbit coupling narrows the gap in r²SCAN+rVV10 little, if at all. In our tests on such compounds of Pb, Bi or Po, that gap was typically 20 to 30% narrower than HSE06's, which may itself be too wide."]}, "run_times": {"this_property": ["Our DFT code, r²SCAN+rVV10 single point with density of states (11 atoms, 6×6×6 k-mesh, 11×11×11 k-mesh for the density of states): 69 s on 16 vCPUs (Intel Xeon)."]}}